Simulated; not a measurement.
{"series": "Thermal ALD on Rh(100) with CH3OH", "what_changes": "the metal's precursor", "about": "These values are gathered from the members' own records, and the series may have further members that aren't given here. A pair of members is compared in the methods that have both. The methods disagree on it if two put it in opposite orders, each by more than any stated margin, and it's otherwise too close to tell if one is within that margin. Signs are counted likewise. A percentage is null where the mean size is within the margin. Agreement between methods doesn't show that they're right.", "quantities": [{"quantity": "the lowest temperature at which the film grows, limited or not, in K", "methods_and_checks": ["Our own mean-field simulations of thermal ALD on one face of the film, every 25 °C from 50 to 650 °C, with rate constants from plane-wave DFT: rev-vdW-DF2's structures and vibrations, and each functional's single points. Doses are 10 Pa of the precursor for 2 s and 100 Pa of each co-reactant for 10 s. optB88-vdW is close kin to rev-vdW-DF2, and RPBE has no dispersion, which can give a molecule a false barrier to landing. The model has only the film's own surface and buries free carbon only where a quantity says so, so it can miss the decomposition that ends a real window. It assumes that by-products never return, so that an uphill cycle can run, that a dose of Si or B limits itself, and that just one layer of a compound film can react in a cycle, and mixes freely. It also assumes that H and a co-reactant's own species don't crowd the precursor's, though in DFT's layers they do. Many windows rest on that, so a note gives rev-vdW-DF2's value with shared crowding where it differs. Each cycle has its own list of steps, whose choice can change a carbon-bearing precursor's growth hundreds of times, and decide whether there is any. A full layer can jam, since a step's products need their whole size in it, which can give a false lack of growth. Growth can be very sensitive to those sizes: making one residue 7% smaller cut one cycle's a hundredfold, and giving fragments that differ only in H their own sizes, in place of one, moved some onsets by over 200 K, in several functionals alike. Growth counts as the film's where it's near its composition, the precursor doesn't go on depositing with its residues, and no one foreign solid stays favoured, with over one atom a nm² of its foreign elements on the face, through all the doses (in unlimited growth, the precursor's) of the last cycle, or of most of the last ones where they swing. One usually is after some dose, so a real film may be impure. Growth doesn't count as self-limited where a longer dose of the precursor, or of a co-reactant with Al or Zn, was found to raise the deposit steeply, to several layers. All four functionals put every checked deposition from a halide, a carbonyl or RuO4 too far uphill, by about half of its enthalpy's mean size, so a lack of growth, or etching, may be false even where they agree. This model missed our pass mark against published processes (70% of each outcome right, and temperatures within 50 K, better than guessing their median and 75% in order). So did an earlier version, whose cases guided its changes. It ran at its own doses, on flat faces, and is fitted to no case, but wasn't built blind to any. Growth counted, self-limited or not, at any temperature that the paper tried, unless one foreign solid stayed favoured. The figures are rev-vdW-DF2's. Its new cases are too few for a pass. Of 6 processes that grew the metal, it grew it in 3, but all of those are just old cases with one more dose. In 6 that grew an oxide or a nitride, it grew no metal, but nothing else either. For 7 precursors, its temperatures of decomposition were a mean 219 K from the published ones (42% of the absolute temperature; +162 K with its sign), or 120 K (23%; +40 K) if their carbon can become graphite, against 85 K for guessing their median. Many of the published ones are only upper bounds, and one is disputed. On the old cases, which are no test of the changes, it grew the metal in 19 of the 24 that did (RPBE in 4, and rev-vdW-DF2 in 2 if every adsorbate crowds every other), and wrongly in 3 of the 11 that didn't. It was off by 78 K (16%; +58 K) in 18 lowest reported temperatures of growth, against 47 K for guessing, and by 267 K (50%; +255 K) in 8 of decomposition, or 126 K (24%; +37 K) with graphite, against 86 K. Temperatures outside 50 to 650 °C count as those ends, and without graphite 9 of the 15 precursors didn't decompose below 650 °C. Most of the processes that grew the metal burn the ligands of Ru, Rh or Ir, and none confirms the model's growth from a chloride, or of a silicide or an aluminide. The model also missed our pass mark on published processes for Co, Cu, Ni, Pt, W and four nitrides, with no silicide or aluminide among them. They were listed beforehand, but the model was then changed after runs on closely related cycles, and a few weren't calculated. In rev-vdW-DF2 it grew the metal in 13 of 15 that did (7 if every adsorbate crowds every other, and 4 in RPBE), though two of those were only a Cu precursor's own decomposition. The count stayed at 13 until more of nitrogen's steps were added, which made it 14, but that came after these results had been seen, so the gain is no test. It grew the metal in just 2 of 12 more that had been set aside as poorer tests. It grew a conducting nitride in 2 of 10 that did, and only from 450 °C. Of 28 that gave an oxide, another nitride or nothing, it wrongly grew the conductor in 11 (4 with that crowding), and nothing in 14. With O₂ or O₃ as the only co-reactant, all 12 processes of Co, Cu, Ni and W really gave oxides, but it gave the metal in 7. It was off by a mean 122 K (23% of the absolute temperature; +89 K with its sign) in 11 lowest reported temperatures of growth, most of all on the nitrides, against 79 K for guessing their median. In 11 temperatures of decomposition, many only bounds and none on Cu or Ni, it was off by 264 K (51%; +264 K), or 135 K (26%; +84 K) with graphite, against 66 K. Those figures count as 650 °C the 2 that didn't grow below that, and the 7 that didn't decompose (1 with graphite)."], "members": [{"member": "Rh(C2H4)2(acac)", "note": "None up to 923 K in rev-vdW-DF2, r²SCAN+rVV10, optB88-vdW and RPBE. The precursor's carbon has no sink in the model's main runs, so any that stays shuts the face, and limits the growth by assumption. A lack of deposition by the precursor alone, or a window's upper end, is therefore no sign that it's stable. In the other limit, if its carbon can also become graphite with no barrier, which may be too easy, the precursor alone first goes on depositing at 175 °C in rev-vdW-DF2. Only bare C atoms and chains become graphite, so any other fragments can jam the face, and delay that by over 100 K."}, {"member": "Rh(C2H4)2Cp", "note": "None up to 923 K in rev-vdW-DF2, r²SCAN+rVV10, optB88-vdW and RPBE. As the precursor lands, a ligand already lets go of much of its hold on the metal, so its binding includes that, and its first barriers aren't those of the whole molecule. Whether a search finds such a form is partly chance, and can make similar precursors' binding differ by over 2 eV. The precursor's carbon has no sink in the model's main runs, so any that stays shuts the face, and limits the growth by assumption. A lack of deposition by the precursor alone, or a window's upper end, is therefore no sign that it's stable. In the other limit, if its carbon can also become graphite with no barrier, which may be too easy, the precursor alone first goes on depositing at 225 °C in rev-vdW-DF2. Only bare C atoms and chains become graphite, so any other fragments can jam the face, and delay that by over 100 K. Near or below the simulated amounts of C*, DFT's layers rebuild the face or react, so their saturation is unsure, and a real face may go on reacting."}, {"member": "Rh(CH2CHCH2)(CO)2", "note": "None up to 923 K in rev-vdW-DF2, r²SCAN+rVV10, optB88-vdW and RPBE. The precursor's carbon has no sink in the model's main runs, so any that stays shuts the face, and limits the growth by assumption. A lack of deposition by the precursor alone, or a window's upper end, is therefore no sign that it's stable. In the other limit, if its carbon can also become graphite with no barrier, which may be too easy, the precursor alone first goes on depositing at 175 °C in rev-vdW-DF2. Only bare C atoms and chains become graphite, so any other fragments can jam the face, and delay that by over 100 K. Near or below the simulated amounts of C*, DFT's layers rebuild the face or react, so their saturation is unsure, and a real face may go on reacting."}, {"member": "Rh(CH2CHCH2)3", "note": "None up to 923 K in rev-vdW-DF2, r²SCAN+rVV10, optB88-vdW and RPBE. As the precursor lands, a ligand already lets go of much of its hold on the metal, so its binding includes that, and its first barriers aren't those of the whole molecule. Whether a search finds such a form is partly chance, and can make similar precursors' binding differ by over 2 eV. The precursor's carbon has no sink in the model's main runs, so any that stays shuts the face, and limits the growth by assumption. A lack of deposition by the precursor alone, or a window's upper end, is therefore no sign that it's stable. In the other limit, if its carbon can also become graphite with no barrier, which may be too easy, the precursor alone first goes on depositing at 200 °C in rev-vdW-DF2. Only bare C atoms and chains become graphite, so any other fragments can jam the face, and delay that by over 100 K. Near or below the simulated amounts of C*, DFT's layers rebuild the face or react, so their saturation is unsure, and a real face may go on reacting."}, {"member": "Rh(CH2CHCHCH2)Cp", "note": "None up to 923 K in rev-vdW-DF2, r²SCAN+rVV10, optB88-vdW and RPBE. As the precursor lands, a ligand already lets go of much of its hold on the metal, so its binding includes that, and its first barriers aren't those of the whole molecule. Whether a search finds such a form is partly chance, and can make similar precursors' binding differ by over 2 eV. The precursor's carbon has no sink in the model's main runs, so any that stays shuts the face, and limits the growth by assumption. A lack of deposition by the precursor alone, or a window's upper end, is therefore no sign that it's stable. In the other limit, if its carbon can also become graphite with no barrier, which may be too easy, the precursor alone first goes on depositing at 275 °C in rev-vdW-DF2. Only bare C atoms and chains become graphite, so any other fragments can jam the face, and delay that by over 100 K. Near or below the simulated amounts of C*, DFT's layers rebuild the face or react, so their saturation is unsure, and a real face may go on reacting."}, {"member": "Rh(EtCp)(chd)", "note": "None up to 923 K in rev-vdW-DF2, r²SCAN+rVV10, optB88-vdW and RPBE. The precursor's carbon has no sink in the model's main runs, so any that stays shuts the face, and limits the growth by assumption. A lack of deposition by the precursor alone, or a window's upper end, is therefore no sign that it's stable. In the other limit, if its carbon can also become graphite with no barrier, which may be too easy, the precursor alone first goes on depositing at 275 °C in rev-vdW-DF2. Only bare C atoms and chains become graphite, so any other fragments can jam the face, and delay that by over 100 K."}, {"member": "Rh(EtCp)(cod)", "note": "None up to 923 K in rev-vdW-DF2, r²SCAN+rVV10, optB88-vdW and RPBE. The precursor's carbon has no sink in the model's main runs, so any that stays shuts the face, and limits the growth by assumption. A lack of deposition by the precursor alone, or a window's upper end, is therefore no sign that it's stable. In the other limit, if its carbon can also become graphite with no barrier, which may be too easy, the precursor alone first goes on depositing at 275 °C in rev-vdW-DF2. Only bare C atoms and chains become graphite, so any other fragments can jam the face, and delay that by over 100 K."}, {"member": "Rh(MeCp)(chd)", "note": "None up to 923 K in rev-vdW-DF2, r²SCAN+rVV10, optB88-vdW and RPBE. The cycles already deposit from 923 K in optB88-vdW (solid C), and only the favouring of that solid keeps this from counting. How much of it would form wasn't calculated. The precursor's carbon has no sink in the model's main runs, so any that stays shuts the face, and limits the growth by assumption. A lack of deposition by the precursor alone, or a window's upper end, is therefore no sign that it's stable. In the other limit, if its carbon can also become graphite with no barrier, which may be too easy, the precursor alone first goes on depositing at 275 °C in rev-vdW-DF2. Only bare C atoms and chains become graphite, so any other fragments can jam the face, and delay that by over 100 K."}, {"member": "Rh(acac)(CO)2", "note": "None up to 923 K in rev-vdW-DF2, r²SCAN+rVV10, optB88-vdW and RPBE. The precursor's carbon has no sink in the model's main runs, so any that stays shuts the face, and limits the growth by assumption. A lack of deposition by the precursor alone, or a window's upper end, is therefore no sign that it's stable. In the other limit, if its carbon can also become graphite with no barrier, which may be too easy, the precursor alone first goes on depositing at 125 °C in rev-vdW-DF2. Only bare C atoms and chains become graphite, so any other fragments can jam the face, and delay that by over 100 K. Near or below the simulated amounts of C*, DFT's layers rebuild the face or react, so their saturation is unsure, and a real face may go on reacting."}, {"member": "Rh(acac)(cod)", "note": "None up to 923 K in rev-vdW-DF2, r²SCAN+rVV10, optB88-vdW and RPBE. The precursor's carbon has no sink in the model's main runs, so any that stays shuts the face, and limits the growth by assumption. A lack of deposition by the precursor alone, or a window's upper end, is therefore no sign that it's stable. In the other limit, if its carbon can also become graphite with no barrier, which may be too easy, the precursor alone first goes on depositing at 275 °C in rev-vdW-DF2. Only bare C atoms and chains become graphite, so any other fragments can jam the face, and delay that by over 100 K."}, {"member": "Rh(acac)3", "note": "None up to 923 K in rev-vdW-DF2, r²SCAN+rVV10, optB88-vdW and RPBE. The precursor's carbon has no sink in the model's main runs, so any that stays shuts the face, and limits the growth by assumption. A lack of deposition by the precursor alone, or a window's upper end, is therefore no sign that it's stable. In the other limit, if its carbon can also become graphite with no barrier, which may be too easy, the precursor alone first goes on depositing at 225 °C in rev-vdW-DF2. Only bare C atoms and chains become graphite, so any other fragments can jam the face, and delay that by over 100 K."}, {"member": "Rh(cod)Cp", "note": "None up to 923 K in rev-vdW-DF2, r²SCAN+rVV10, optB88-vdW and RPBE. The precursor's carbon has no sink in the model's main runs, so any that stays shuts the face, and limits the growth by assumption. A lack of deposition by the precursor alone, or a window's upper end, is therefore no sign that it's stable. In the other limit, if its carbon can also become graphite with no barrier, which may be too easy, the precursor alone first goes on depositing at 275 °C in rev-vdW-DF2. Only bare C atoms and chains become graphite, so any other fragments can jam the face, and delay that by over 100 K."}, {"member": "Rh(hfac)(CO)2", "note": "None up to 923 K in rev-vdW-DF2, r²SCAN+rVV10, optB88-vdW and RPBE. The precursor's carbon has no sink in the model's main runs, so any that stays shuts the face, and limits the growth by assumption. A lack of deposition by the precursor alone, or a window's upper end, is therefore no sign that it's stable. In the other limit, if its carbon can also become graphite with no barrier, which may be too easy, the precursor alone still stops up to 650 °C in rev-vdW-DF2. Other residues, or fragments that don't reach bare C, can still shut the face, so that is no sign of stability either."}, {"member": "RhCp(CO)2", "note": "None up to 923 K in rev-vdW-DF2, r²SCAN+rVV10, optB88-vdW and RPBE. As the precursor lands, a ligand already lets go of much of its hold on the metal, so its binding includes that, and its first barriers aren't those of the whole molecule. Whether a search finds such a form is partly chance, and can make similar precursors' binding differ by over 2 eV. The precursor's carbon has no sink in the model's main runs, so any that stays shuts the face, and limits the growth by assumption. A lack of deposition by the precursor alone, or a window's upper end, is therefore no sign that it's stable. In the other limit, if its carbon can also become graphite with no barrier, which may be too easy, the precursor alone first goes on depositing at 250 °C in rev-vdW-DF2. Only bare C atoms and chains become graphite, so any other fragments can jam the face, and delay that by over 100 K. Near or below the simulated amounts of C*, DFT's layers rebuild the face or react, so their saturation is unsure, and a real face may go on reacting."}, {"member": "[RhCl(CO)2]2", "note": "The precursor's carbon has no sink in the model's main runs, so any that stays shuts the face, and limits the growth by assumption. A lack of deposition by the precursor alone, or a window's upper end, is therefore no sign that it's stable. In the other limit, if its carbon can also become graphite with no barrier, which may be too easy, the precursor alone first goes on depositing at 200 °C in rev-vdW-DF2. Only bare C atoms and chains become graphite, so any other fragments can jam the face, and delay that by over 100 K. RhCl3 (which is assumed to be as volatile as RhI3) leaves as fast as its vapour pressure in the model allows at 475 to 575 °C in rev-vdW-DF2; 550 to 650 °C in r²SCAN+rVV10; 525 to 650 °C in optB88-vdW. That rate is an upper bound, and the pressure can be several powers of ten off, so any etching, onset or end of growth there is unsure.", "rev-vdW-DF2": 473.0, "r²SCAN+rVV10": 523.0, "optB88-vdW": 473.0, "RPBE": 448.0}, {"member": "[RhCl(PF3)2]2", "note": "With shared crowding, 598 K.", "rev-vdW-DF2": 348.0, "r²SCAN+rVV10": 423.0, "optB88-vdW": 373.0, "RPBE": 598.0}], "agreement": {"margin": 25.0, "all methods but RPBE": {"on_each_member's_sign": {"agree": 2, "disagree": 0}, "on_each_pair's_order": {"agree": 1, "disagree": 0}}, "all methods": {"on_each_member's_sign": {"agree": 2, "disagree": 0}, "on_each_pair's_order": {"agree": 0, "disagree": 1}}, "r²SCAN+rVV10 against rev-vdW-DF2": {"on_each_member's_sign": {"agree": 2, "disagree": 0}, "on_each_pair's_order": {"agree": 1, "disagree": 0}, "mean_difference": 62.5, "mean_absolute_difference_as_percent_of_the_mean_size": 15.2, "mean_absolute_difference_in_changes_between_members_as_percent_of_their_mean_size": 20.0}, "optB88-vdW against rev-vdW-DF2": {"on_each_member's_sign": {"agree": 2, "disagree": 0}, "on_each_pair's_order": {"agree": 1, "disagree": 0}, "mean_difference": 12.5, "mean_absolute_difference_as_percent_of_the_mean_size": 3.0, "mean_absolute_difference_in_changes_between_members_as_percent_of_their_mean_size": 20.0}, "RPBE against rev-vdW-DF2": {"on_each_member's_sign": {"agree": 2, "disagree": 0}, "on_each_pair's_order": {"agree": 0, "disagree": 1}, "mean_difference": 112.0, "mean_absolute_difference_as_percent_of_the_mean_size": 33.5, "mean_absolute_difference_in_changes_between_members_as_percent_of_their_mean_size": 220.0}}}, {"quantity": "the lowest temperature at which the precursor by itself goes on depositing its metal, or a carbide, nitride, oxide or phosphide of it, in K", "methods_and_checks": ["Our own mean-field simulations of thermal ALD on one face of the film, every 25 °C from 50 to 650 °C, with rate constants from plane-wave DFT: rev-vdW-DF2's structures and vibrations, and each functional's single points. Doses are 10 Pa of the precursor for 2 s and 100 Pa of each co-reactant for 10 s. optB88-vdW is close kin to rev-vdW-DF2, and RPBE has no dispersion, which can give a molecule a false barrier to landing. The model has only the film's own surface and buries free carbon only where a quantity says so, so it can miss the decomposition that ends a real window. It assumes that by-products never return, so that an uphill cycle can run, that a dose of Si or B limits itself, and that just one layer of a compound film can react in a cycle, and mixes freely. It also assumes that H and a co-reactant's own species don't crowd the precursor's, though in DFT's layers they do. Many windows rest on that, so a note gives rev-vdW-DF2's value with shared crowding where it differs. Each cycle has its own list of steps, whose choice can change a carbon-bearing precursor's growth hundreds of times, and decide whether there is any. A full layer can jam, since a step's products need their whole size in it, which can give a false lack of growth. Growth can be very sensitive to those sizes: making one residue 7% smaller cut one cycle's a hundredfold, and giving fragments that differ only in H their own sizes, in place of one, moved some onsets by over 200 K, in several functionals alike. Growth counts as the film's where it's near its composition, the precursor doesn't go on depositing with its residues, and no one foreign solid stays favoured, with over one atom a nm² of its foreign elements on the face, through all the doses (in unlimited growth, the precursor's) of the last cycle, or of most of the last ones where they swing. One usually is after some dose, so a real film may be impure. Growth doesn't count as self-limited where a longer dose of the precursor, or of a co-reactant with Al or Zn, was found to raise the deposit steeply, to several layers. All four functionals put every checked deposition from a halide, a carbonyl or RuO4 too far uphill, by about half of its enthalpy's mean size, so a lack of growth, or etching, may be false even where they agree. This model missed our pass mark against published processes (70% of each outcome right, and temperatures within 50 K, better than guessing their median and 75% in order). So did an earlier version, whose cases guided its changes. It ran at its own doses, on flat faces, and is fitted to no case, but wasn't built blind to any. Growth counted, self-limited or not, at any temperature that the paper tried, unless one foreign solid stayed favoured. The figures are rev-vdW-DF2's. Its new cases are too few for a pass. Of 6 processes that grew the metal, it grew it in 3, but all of those are just old cases with one more dose. In 6 that grew an oxide or a nitride, it grew no metal, but nothing else either. For 7 precursors, its temperatures of decomposition were a mean 219 K from the published ones (42% of the absolute temperature; +162 K with its sign), or 120 K (23%; +40 K) if their carbon can become graphite, against 85 K for guessing their median. Many of the published ones are only upper bounds, and one is disputed. On the old cases, which are no test of the changes, it grew the metal in 19 of the 24 that did (RPBE in 4, and rev-vdW-DF2 in 2 if every adsorbate crowds every other), and wrongly in 3 of the 11 that didn't. It was off by 78 K (16%; +58 K) in 18 lowest reported temperatures of growth, against 47 K for guessing, and by 267 K (50%; +255 K) in 8 of decomposition, or 126 K (24%; +37 K) with graphite, against 86 K. Temperatures outside 50 to 650 °C count as those ends, and without graphite 9 of the 15 precursors didn't decompose below 650 °C. Most of the processes that grew the metal burn the ligands of Ru, Rh or Ir, and none confirms the model's growth from a chloride, or of a silicide or an aluminide. The model also missed our pass mark on published processes for Co, Cu, Ni, Pt, W and four nitrides, with no silicide or aluminide among them. They were listed beforehand, but the model was then changed after runs on closely related cycles, and a few weren't calculated. In rev-vdW-DF2 it grew the metal in 13 of 15 that did (7 if every adsorbate crowds every other, and 4 in RPBE), though two of those were only a Cu precursor's own decomposition. The count stayed at 13 until more of nitrogen's steps were added, which made it 14, but that came after these results had been seen, so the gain is no test. It grew the metal in just 2 of 12 more that had been set aside as poorer tests. It grew a conducting nitride in 2 of 10 that did, and only from 450 °C. Of 28 that gave an oxide, another nitride or nothing, it wrongly grew the conductor in 11 (4 with that crowding), and nothing in 14. With O₂ or O₃ as the only co-reactant, all 12 processes of Co, Cu, Ni and W really gave oxides, but it gave the metal in 7. It was off by a mean 122 K (23% of the absolute temperature; +89 K with its sign) in 11 lowest reported temperatures of growth, most of all on the nitrides, against 79 K for guessing their median. In 11 temperatures of decomposition, many only bounds and none on Cu or Ni, it was off by 264 K (51%; +264 K), or 135 K (26%; +84 K) with graphite, against 66 K. Those figures count as 650 °C the 2 that didn't grow below that, and the 7 that didn't decompose (1 with graphite)."], "members": [{"member": "Rh(C2H4)2(acac)", "note": "No temperature can be given in rev-vdW-DF2, r²SCAN+rVV10, optB88-vdW and RPBE. The precursor's carbon has no sink in the model's main runs, so any that stays shuts the face, and limits the growth by assumption. A lack of deposition by the precursor alone, or a window's upper end, is therefore no sign that it's stable. In the other limit, if its carbon can also become graphite with no barrier, which may be too easy, the precursor alone first goes on depositing at 175 °C in rev-vdW-DF2. Only bare C atoms and chains become graphite, so any other fragments can jam the face, and delay that by over 100 K."}, {"member": "Rh(C2H4)2Cp", "note": "No temperature can be given in rev-vdW-DF2, r²SCAN+rVV10, optB88-vdW and RPBE. As the precursor lands, a ligand already lets go of much of its hold on the metal, so its binding includes that, and its first barriers aren't those of the whole molecule. Whether a search finds such a form is partly chance, and can make similar precursors' binding differ by over 2 eV. The precursor's carbon has no sink in the model's main runs, so any that stays shuts the face, and limits the growth by assumption. A lack of deposition by the precursor alone, or a window's upper end, is therefore no sign that it's stable. In the other limit, if its carbon can also become graphite with no barrier, which may be too easy, the precursor alone first goes on depositing at 225 °C in rev-vdW-DF2. Only bare C atoms and chains become graphite, so any other fragments can jam the face, and delay that by over 100 K. Near or below the simulated amounts of C*, DFT's layers rebuild the face or react, so their saturation is unsure, and a real face may go on reacting."}, {"member": "Rh(CH2CHCH2)(CO)2", "note": "No temperature can be given in rev-vdW-DF2, r²SCAN+rVV10, optB88-vdW and RPBE. The precursor's carbon has no sink in the model's main runs, so any that stays shuts the face, and limits the growth by assumption. A lack of deposition by the precursor alone, or a window's upper end, is therefore no sign that it's stable. In the other limit, if its carbon can also become graphite with no barrier, which may be too easy, the precursor alone first goes on depositing at 175 °C in rev-vdW-DF2. Only bare C atoms and chains become graphite, so any other fragments can jam the face, and delay that by over 100 K. Near or below the simulated amounts of C*, DFT's layers rebuild the face or react, so their saturation is unsure, and a real face may go on reacting."}, {"member": "Rh(CH2CHCH2)3", "note": "No temperature can be given in rev-vdW-DF2, r²SCAN+rVV10, optB88-vdW and RPBE. As the precursor lands, a ligand already lets go of much of its hold on the metal, so its binding includes that, and its first barriers aren't those of the whole molecule. Whether a search finds such a form is partly chance, and can make similar precursors' binding differ by over 2 eV. The precursor's carbon has no sink in the model's main runs, so any that stays shuts the face, and limits the growth by assumption. A lack of deposition by the precursor alone, or a window's upper end, is therefore no sign that it's stable. In the other limit, if its carbon can also become graphite with no barrier, which may be too easy, the precursor alone first goes on depositing at 200 °C in rev-vdW-DF2. Only bare C atoms and chains become graphite, so any other fragments can jam the face, and delay that by over 100 K. Near or below the simulated amounts of C*, DFT's layers rebuild the face or react, so their saturation is unsure, and a real face may go on reacting."}, {"member": "Rh(CH2CHCHCH2)Cp", "note": "No temperature can be given in rev-vdW-DF2, r²SCAN+rVV10, optB88-vdW and RPBE. As the precursor lands, a ligand already lets go of much of its hold on the metal, so its binding includes that, and its first barriers aren't those of the whole molecule. Whether a search finds such a form is partly chance, and can make similar precursors' binding differ by over 2 eV. The precursor's carbon has no sink in the model's main runs, so any that stays shuts the face, and limits the growth by assumption. A lack of deposition by the precursor alone, or a window's upper end, is therefore no sign that it's stable. In the other limit, if its carbon can also become graphite with no barrier, which may be too easy, the precursor alone first goes on depositing at 275 °C in rev-vdW-DF2. Only bare C atoms and chains become graphite, so any other fragments can jam the face, and delay that by over 100 K. Near or below the simulated amounts of C*, DFT's layers rebuild the face or react, so their saturation is unsure, and a real face may go on reacting."}, {"member": "Rh(EtCp)(chd)", "note": "No temperature can be given in rev-vdW-DF2, r²SCAN+rVV10, optB88-vdW and RPBE. The precursor's carbon has no sink in the model's main runs, so any that stays shuts the face, and limits the growth by assumption. A lack of deposition by the precursor alone, or a window's upper end, is therefore no sign that it's stable. In the other limit, if its carbon can also become graphite with no barrier, which may be too easy, the precursor alone first goes on depositing at 275 °C in rev-vdW-DF2. Only bare C atoms and chains become graphite, so any other fragments can jam the face, and delay that by over 100 K."}, {"member": "Rh(EtCp)(cod)", "note": "No temperature can be given in rev-vdW-DF2, r²SCAN+rVV10, optB88-vdW and RPBE. The precursor's carbon has no sink in the model's main runs, so any that stays shuts the face, and limits the growth by assumption. A lack of deposition by the precursor alone, or a window's upper end, is therefore no sign that it's stable. In the other limit, if its carbon can also become graphite with no barrier, which may be too easy, the precursor alone first goes on depositing at 275 °C in rev-vdW-DF2. Only bare C atoms and chains become graphite, so any other fragments can jam the face, and delay that by over 100 K."}, {"member": "Rh(MeCp)(chd)", "note": "No temperature can be given in rev-vdW-DF2, r²SCAN+rVV10, optB88-vdW and RPBE. The precursor's carbon has no sink in the model's main runs, so any that stays shuts the face, and limits the growth by assumption. A lack of deposition by the precursor alone, or a window's upper end, is therefore no sign that it's stable. In the other limit, if its carbon can also become graphite with no barrier, which may be too easy, the precursor alone first goes on depositing at 275 °C in rev-vdW-DF2. Only bare C atoms and chains become graphite, so any other fragments can jam the face, and delay that by over 100 K."}, {"member": "Rh(acac)(CO)2", "note": "No temperature can be given in rev-vdW-DF2, r²SCAN+rVV10, optB88-vdW and RPBE. The precursor's carbon has no sink in the model's main runs, so any that stays shuts the face, and limits the growth by assumption. A lack of deposition by the precursor alone, or a window's upper end, is therefore no sign that it's stable. In the other limit, if its carbon can also become graphite with no barrier, which may be too easy, the precursor alone first goes on depositing at 125 °C in rev-vdW-DF2. Only bare C atoms and chains become graphite, so any other fragments can jam the face, and delay that by over 100 K. Near or below the simulated amounts of C*, DFT's layers rebuild the face or react, so their saturation is unsure, and a real face may go on reacting."}, {"member": "Rh(acac)(cod)", "note": "No temperature can be given in rev-vdW-DF2, r²SCAN+rVV10, optB88-vdW and RPBE. The precursor's carbon has no sink in the model's main runs, so any that stays shuts the face, and limits the growth by assumption. A lack of deposition by the precursor alone, or a window's upper end, is therefore no sign that it's stable. In the other limit, if its carbon can also become graphite with no barrier, which may be too easy, the precursor alone first goes on depositing at 275 °C in rev-vdW-DF2. Only bare C atoms and chains become graphite, so any other fragments can jam the face, and delay that by over 100 K."}, {"member": "Rh(acac)3", "note": "No temperature can be given in rev-vdW-DF2, r²SCAN+rVV10, optB88-vdW and RPBE. The precursor's carbon has no sink in the model's main runs, so any that stays shuts the face, and limits the growth by assumption. A lack of deposition by the precursor alone, or a window's upper end, is therefore no sign that it's stable. In the other limit, if its carbon can also become graphite with no barrier, which may be too easy, the precursor alone first goes on depositing at 225 °C in rev-vdW-DF2. Only bare C atoms and chains become graphite, so any other fragments can jam the face, and delay that by over 100 K."}, {"member": "Rh(cod)Cp", "note": "No temperature can be given in rev-vdW-DF2, r²SCAN+rVV10, optB88-vdW and RPBE. The precursor's carbon has no sink in the model's main runs, so any that stays shuts the face, and limits the growth by assumption. A lack of deposition by the precursor alone, or a window's upper end, is therefore no sign that it's stable. In the other limit, if its carbon can also become graphite with no barrier, which may be too easy, the precursor alone first goes on depositing at 275 °C in rev-vdW-DF2. Only bare C atoms and chains become graphite, so any other fragments can jam the face, and delay that by over 100 K."}, {"member": "Rh(hfac)(CO)2", "note": "No temperature can be given in rev-vdW-DF2, r²SCAN+rVV10, optB88-vdW and RPBE. The precursor's carbon has no sink in the model's main runs, so any that stays shuts the face, and limits the growth by assumption. A lack of deposition by the precursor alone, or a window's upper end, is therefore no sign that it's stable. In the other limit, if its carbon can also become graphite with no barrier, which may be too easy, the precursor alone still stops up to 650 °C in rev-vdW-DF2. Other residues, or fragments that don't reach bare C, can still shut the face, so that is no sign of stability either."}, {"member": "RhCp(CO)2", "note": "No temperature can be given in rev-vdW-DF2, r²SCAN+rVV10, optB88-vdW and RPBE. As the precursor lands, a ligand already lets go of much of its hold on the metal, so its binding includes that, and its first barriers aren't those of the whole molecule. Whether a search finds such a form is partly chance, and can make similar precursors' binding differ by over 2 eV. The precursor's carbon has no sink in the model's main runs, so any that stays shuts the face, and limits the growth by assumption. A lack of deposition by the precursor alone, or a window's upper end, is therefore no sign that it's stable. In the other limit, if its carbon can also become graphite with no barrier, which may be too easy, the precursor alone first goes on depositing at 250 °C in rev-vdW-DF2. Only bare C atoms and chains become graphite, so any other fragments can jam the face, and delay that by over 100 K. Near or below the simulated amounts of C*, DFT's layers rebuild the face or react, so their saturation is unsure, and a real face may go on reacting."}, {"member": "[RhCl(CO)2]2", "note": "The precursor's carbon has no sink in the model's main runs, so any that stays shuts the face, and limits the growth by assumption. A lack of deposition by the precursor alone, or a window's upper end, is therefore no sign that it's stable. In the other limit, if its carbon can also become graphite with no barrier, which may be too easy, the precursor alone first goes on depositing at 200 °C in rev-vdW-DF2. Only bare C atoms and chains become graphite, so any other fragments can jam the face, and delay that by over 100 K. RhCl3 (which is assumed to be as volatile as RhI3) leaves as fast as its vapour pressure in the model allows at 475 to 575 °C in rev-vdW-DF2; 550 to 650 °C in r²SCAN+rVV10; 525 to 650 °C in optB88-vdW. That rate is an upper bound, and the pressure can be several powers of ten off, so any etching, onset or end of growth there is unsure.", "rev-vdW-DF2": 473.0, "r²SCAN+rVV10": 548.0, "optB88-vdW": 473.0, "RPBE": 448.0}, {"member": "[RhCl(PF3)2]2", "rev-vdW-DF2": 623.0, "r²SCAN+rVV10": 698.0, "optB88-vdW": 648.0, "RPBE": 598.0}], "agreement": {"margin": 25.0, "all methods but RPBE": {"on_each_member's_sign": {"agree": 2, "disagree": 0}, "on_each_pair's_order": {"agree": 1, "disagree": 0}}, "all methods": {"on_each_member's_sign": {"agree": 2, "disagree": 0}, "on_each_pair's_order": {"agree": 1, "disagree": 0}}, "r²SCAN+rVV10 against rev-vdW-DF2": {"on_each_member's_sign": {"agree": 2, "disagree": 0}, "on_each_pair's_order": {"agree": 1, "disagree": 0}, "mean_difference": 75.0, "mean_absolute_difference_as_percent_of_the_mean_size": 13.7, "mean_absolute_difference_in_changes_between_members_as_percent_of_their_mean_size": 0.0}, "optB88-vdW against rev-vdW-DF2": {"on_each_member's_sign": {"agree": 2, "disagree": 0}, "on_each_pair's_order": {"agree": 1, "disagree": 0}, "mean_difference": 12.5, "mean_absolute_difference_as_percent_of_the_mean_size": 2.3, "mean_absolute_difference_in_changes_between_members_as_percent_of_their_mean_size": 16.7}, "RPBE against rev-vdW-DF2": {"on_each_member's_sign": {"agree": 2, "disagree": 0}, "on_each_pair's_order": {"agree": 1, "disagree": 0}, "mean_difference": -25.0, "mean_absolute_difference_as_percent_of_the_mean_size": 4.6, "mean_absolute_difference_in_changes_between_members_as_percent_of_their_mean_size": 0.0}}}, {"quantity": "the lowest temperature at which one dose of the precursor by itself leaves a C atom a nm² in broken ligands, in K", "methods_and_checks": ["Our own mean-field simulations of thermal ALD on one face of the film, every 25 °C from 50 to 650 °C, with rate constants from plane-wave DFT: rev-vdW-DF2's structures and vibrations, and each functional's single points. Doses are 10 Pa of the precursor for 2 s and 100 Pa of each co-reactant for 10 s. optB88-vdW is close kin to rev-vdW-DF2, and RPBE has no dispersion, which can give a molecule a false barrier to landing. The model has only the film's own surface and buries free carbon only where a quantity says so, so it can miss the decomposition that ends a real window. It assumes that by-products never return, so that an uphill cycle can run, that a dose of Si or B limits itself, and that just one layer of a compound film can react in a cycle, and mixes freely. It also assumes that H and a co-reactant's own species don't crowd the precursor's, though in DFT's layers they do. Many windows rest on that, so a note gives rev-vdW-DF2's value with shared crowding where it differs. Each cycle has its own list of steps, whose choice can change a carbon-bearing precursor's growth hundreds of times, and decide whether there is any. A full layer can jam, since a step's products need their whole size in it, which can give a false lack of growth. Growth can be very sensitive to those sizes: making one residue 7% smaller cut one cycle's a hundredfold, and giving fragments that differ only in H their own sizes, in place of one, moved some onsets by over 200 K, in several functionals alike. Growth counts as the film's where it's near its composition, the precursor doesn't go on depositing with its residues, and no one foreign solid stays favoured, with over one atom a nm² of its foreign elements on the face, through all the doses (in unlimited growth, the precursor's) of the last cycle, or of most of the last ones where they swing. One usually is after some dose, so a real film may be impure. Growth doesn't count as self-limited where a longer dose of the precursor, or of a co-reactant with Al or Zn, was found to raise the deposit steeply, to several layers. All four functionals put every checked deposition from a halide, a carbonyl or RuO4 too far uphill, by about half of its enthalpy's mean size, so a lack of growth, or etching, may be false even where they agree. This model missed our pass mark against published processes (70% of each outcome right, and temperatures within 50 K, better than guessing their median and 75% in order). So did an earlier version, whose cases guided its changes. It ran at its own doses, on flat faces, and is fitted to no case, but wasn't built blind to any. Growth counted, self-limited or not, at any temperature that the paper tried, unless one foreign solid stayed favoured. The figures are rev-vdW-DF2's. Its new cases are too few for a pass. Of 6 processes that grew the metal, it grew it in 3, but all of those are just old cases with one more dose. In 6 that grew an oxide or a nitride, it grew no metal, but nothing else either. For 7 precursors, its temperatures of decomposition were a mean 219 K from the published ones (42% of the absolute temperature; +162 K with its sign), or 120 K (23%; +40 K) if their carbon can become graphite, against 85 K for guessing their median. Many of the published ones are only upper bounds, and one is disputed. On the old cases, which are no test of the changes, it grew the metal in 19 of the 24 that did (RPBE in 4, and rev-vdW-DF2 in 2 if every adsorbate crowds every other), and wrongly in 3 of the 11 that didn't. It was off by 78 K (16%; +58 K) in 18 lowest reported temperatures of growth, against 47 K for guessing, and by 267 K (50%; +255 K) in 8 of decomposition, or 126 K (24%; +37 K) with graphite, against 86 K. Temperatures outside 50 to 650 °C count as those ends, and without graphite 9 of the 15 precursors didn't decompose below 650 °C. Most of the processes that grew the metal burn the ligands of Ru, Rh or Ir, and none confirms the model's growth from a chloride, or of a silicide or an aluminide. The model also missed our pass mark on published processes for Co, Cu, Ni, Pt, W and four nitrides, with no silicide or aluminide among them. They were listed beforehand, but the model was then changed after runs on closely related cycles, and a few weren't calculated. In rev-vdW-DF2 it grew the metal in 13 of 15 that did (7 if every adsorbate crowds every other, and 4 in RPBE), though two of those were only a Cu precursor's own decomposition. The count stayed at 13 until more of nitrogen's steps were added, which made it 14, but that came after these results had been seen, so the gain is no test. It grew the metal in just 2 of 12 more that had been set aside as poorer tests. It grew a conducting nitride in 2 of 10 that did, and only from 450 °C. Of 28 that gave an oxide, another nitride or nothing, it wrongly grew the conductor in 11 (4 with that crowding), and nothing in 14. With O₂ or O₃ as the only co-reactant, all 12 processes of Co, Cu, Ni and W really gave oxides, but it gave the metal in 7. It was off by a mean 122 K (23% of the absolute temperature; +89 K with its sign) in 11 lowest reported temperatures of growth, most of all on the nitrides, against 79 K for guessing their median. In 11 temperatures of decomposition, many only bounds and none on Cu or Ni, it was off by 264 K (51%; +264 K), or 135 K (26%; +84 K) with graphite, against 66 K. Those figures count as 650 °C the 2 that didn't grow below that, and the 7 that didn't decompose (1 with graphite)."], "members": [{"member": "Rh(C2H4)2(acac)", "note": "None up to 923 K in RPBE. Perhaps lower in rev-vdW-DF2, r²SCAN+rVV10 and optB88-vdW. The precursor's carbon has no sink in the model's main runs, so any that stays shuts the face, and limits the growth by assumption. A lack of deposition by the precursor alone, or a window's upper end, is therefore no sign that it's stable. In the other limit, if its carbon can also become graphite with no barrier, which may be too easy, the precursor alone first goes on depositing at 175 °C in rev-vdW-DF2. Only bare C atoms and chains become graphite, so any other fragments can jam the face, and delay that by over 100 K.", "rev-vdW-DF2": 323.0, "r²SCAN+rVV10": 323.0, "optB88-vdW": 323.0}, {"member": "Rh(C2H4)2Cp", "note": "Perhaps lower in rev-vdW-DF2, r²SCAN+rVV10 and optB88-vdW. As the precursor lands, a ligand already lets go of much of its hold on the metal, so its binding includes that, and its first barriers aren't those of the whole molecule. Whether a search finds such a form is partly chance, and can make similar precursors' binding differ by over 2 eV. The precursor's carbon has no sink in the model's main runs, so any that stays shuts the face, and limits the growth by assumption. A lack of deposition by the precursor alone, or a window's upper end, is therefore no sign that it's stable. In the other limit, if its carbon can also become graphite with no barrier, which may be too easy, the precursor alone first goes on depositing at 225 °C in rev-vdW-DF2. Only bare C atoms and chains become graphite, so any other fragments can jam the face, and delay that by over 100 K. Near or below the simulated amounts of C*, DFT's layers rebuild the face or react, so their saturation is unsure, and a real face may go on reacting.", "rev-vdW-DF2": 323.0, "r²SCAN+rVV10": 323.0, "optB88-vdW": 323.0, "RPBE": 373.0}, {"member": "Rh(CH2CHCH2)(CO)2", "note": "Perhaps lower in rev-vdW-DF2, r²SCAN+rVV10, optB88-vdW and RPBE. The precursor's carbon has no sink in the model's main runs, so any that stays shuts the face, and limits the growth by assumption. A lack of deposition by the precursor alone, or a window's upper end, is therefore no sign that it's stable. In the other limit, if its carbon can also become graphite with no barrier, which may be too easy, the precursor alone first goes on depositing at 175 °C in rev-vdW-DF2. Only bare C atoms and chains become graphite, so any other fragments can jam the face, and delay that by over 100 K. Near or below the simulated amounts of C*, DFT's layers rebuild the face or react, so their saturation is unsure, and a real face may go on reacting.", "rev-vdW-DF2": 323.0, "r²SCAN+rVV10": 323.0, "optB88-vdW": 323.0, "RPBE": 323.0}, {"member": "Rh(CH2CHCH2)3", "note": "Perhaps lower in rev-vdW-DF2, r²SCAN+rVV10, optB88-vdW and RPBE. As the precursor lands, a ligand already lets go of much of its hold on the metal, so its binding includes that, and its first barriers aren't those of the whole molecule. Whether a search finds such a form is partly chance, and can make similar precursors' binding differ by over 2 eV. The precursor's carbon has no sink in the model's main runs, so any that stays shuts the face, and limits the growth by assumption. A lack of deposition by the precursor alone, or a window's upper end, is therefore no sign that it's stable. In the other limit, if its carbon can also become graphite with no barrier, which may be too easy, the precursor alone first goes on depositing at 200 °C in rev-vdW-DF2. Only bare C atoms and chains become graphite, so any other fragments can jam the face, and delay that by over 100 K. Near or below the simulated amounts of C*, DFT's layers rebuild the face or react, so their saturation is unsure, and a real face may go on reacting.", "rev-vdW-DF2": 323.0, "r²SCAN+rVV10": 323.0, "optB88-vdW": 323.0, "RPBE": 323.0}, {"member": "Rh(CH2CHCHCH2)Cp", "note": "Perhaps lower in rev-vdW-DF2, r²SCAN+rVV10, optB88-vdW and RPBE. As the precursor lands, a ligand already lets go of much of its hold on the metal, so its binding includes that, and its first barriers aren't those of the whole molecule. Whether a search finds such a form is partly chance, and can make similar precursors' binding differ by over 2 eV. The precursor's carbon has no sink in the model's main runs, so any that stays shuts the face, and limits the growth by assumption. A lack of deposition by the precursor alone, or a window's upper end, is therefore no sign that it's stable. In the other limit, if its carbon can also become graphite with no barrier, which may be too easy, the precursor alone first goes on depositing at 275 °C in rev-vdW-DF2. Only bare C atoms and chains become graphite, so any other fragments can jam the face, and delay that by over 100 K. Near or below the simulated amounts of C*, DFT's layers rebuild the face or react, so their saturation is unsure, and a real face may go on reacting.", "rev-vdW-DF2": 323.0, "r²SCAN+rVV10": 323.0, "optB88-vdW": 323.0, "RPBE": 323.0}, {"member": "Rh(EtCp)(chd)", "note": "None up to 923 K in RPBE. Perhaps lower in rev-vdW-DF2, r²SCAN+rVV10 and optB88-vdW. The precursor's carbon has no sink in the model's main runs, so any that stays shuts the face, and limits the growth by assumption. A lack of deposition by the precursor alone, or a window's upper end, is therefore no sign that it's stable. In the other limit, if its carbon can also become graphite with no barrier, which may be too easy, the precursor alone first goes on depositing at 275 °C in rev-vdW-DF2. Only bare C atoms and chains become graphite, so any other fragments can jam the face, and delay that by over 100 K.", "rev-vdW-DF2": 323.0, "r²SCAN+rVV10": 323.0, "optB88-vdW": 323.0}, {"member": "Rh(EtCp)(cod)", "note": "Perhaps lower in rev-vdW-DF2, r²SCAN+rVV10 and optB88-vdW. The precursor's carbon has no sink in the model's main runs, so any that stays shuts the face, and limits the growth by assumption. A lack of deposition by the precursor alone, or a window's upper end, is therefore no sign that it's stable. In the other limit, if its carbon can also become graphite with no barrier, which may be too easy, the precursor alone first goes on depositing at 275 °C in rev-vdW-DF2. Only bare C atoms and chains become graphite, so any other fragments can jam the face, and delay that by over 100 K.", "rev-vdW-DF2": 323.0, "r²SCAN+rVV10": 323.0, "optB88-vdW": 323.0, "RPBE": 873.0}, {"member": "Rh(MeCp)(chd)", "note": "None up to 923 K in RPBE. Perhaps lower in rev-vdW-DF2, r²SCAN+rVV10 and optB88-vdW. The precursor's carbon has no sink in the model's main runs, so any that stays shuts the face, and limits the growth by assumption. A lack of deposition by the precursor alone, or a window's upper end, is therefore no sign that it's stable. In the other limit, if its carbon can also become graphite with no barrier, which may be too easy, the precursor alone first goes on depositing at 275 °C in rev-vdW-DF2. Only bare C atoms and chains become graphite, so any other fragments can jam the face, and delay that by over 100 K.", "rev-vdW-DF2": 323.0, "r²SCAN+rVV10": 323.0, "optB88-vdW": 323.0}, {"member": "Rh(acac)(CO)2", "note": "Perhaps lower in rev-vdW-DF2, r²SCAN+rVV10, optB88-vdW and RPBE. The precursor's carbon has no sink in the model's main runs, so any that stays shuts the face, and limits the growth by assumption. A lack of deposition by the precursor alone, or a window's upper end, is therefore no sign that it's stable. In the other limit, if its carbon can also become graphite with no barrier, which may be too easy, the precursor alone first goes on depositing at 125 °C in rev-vdW-DF2. Only bare C atoms and chains become graphite, so any other fragments can jam the face, and delay that by over 100 K. Near or below the simulated amounts of C*, DFT's layers rebuild the face or react, so their saturation is unsure, and a real face may go on reacting.", "rev-vdW-DF2": 323.0, "r²SCAN+rVV10": 323.0, "optB88-vdW": 323.0, "RPBE": 323.0}, {"member": "Rh(acac)(cod)", "note": "None up to 923 K in RPBE. Perhaps lower in rev-vdW-DF2, r²SCAN+rVV10 and optB88-vdW. The precursor's carbon has no sink in the model's main runs, so any that stays shuts the face, and limits the growth by assumption. A lack of deposition by the precursor alone, or a window's upper end, is therefore no sign that it's stable. In the other limit, if its carbon can also become graphite with no barrier, which may be too easy, the precursor alone first goes on depositing at 275 °C in rev-vdW-DF2. Only bare C atoms and chains become graphite, so any other fragments can jam the face, and delay that by over 100 K.", "rev-vdW-DF2": 323.0, "r²SCAN+rVV10": 323.0, "optB88-vdW": 323.0}, {"member": "Rh(acac)3", "note": "None up to 923 K in RPBE. Perhaps lower in rev-vdW-DF2, r²SCAN+rVV10 and optB88-vdW. The precursor's carbon has no sink in the model's main runs, so any that stays shuts the face, and limits the growth by assumption. A lack of deposition by the precursor alone, or a window's upper end, is therefore no sign that it's stable. In the other limit, if its carbon can also become graphite with no barrier, which may be too easy, the precursor alone first goes on depositing at 225 °C in rev-vdW-DF2. Only bare C atoms and chains become graphite, so any other fragments can jam the face, and delay that by over 100 K.", "rev-vdW-DF2": 323.0, "r²SCAN+rVV10": 323.0, "optB88-vdW": 323.0}, {"member": "Rh(cod)Cp", "note": "None up to 923 K in RPBE. Perhaps lower in rev-vdW-DF2, r²SCAN+rVV10 and optB88-vdW. The precursor's carbon has no sink in the model's main runs, so any that stays shuts the face, and limits the growth by assumption. A lack of deposition by the precursor alone, or a window's upper end, is therefore no sign that it's stable. In the other limit, if its carbon can also become graphite with no barrier, which may be too easy, the precursor alone first goes on depositing at 275 °C in rev-vdW-DF2. Only bare C atoms and chains become graphite, so any other fragments can jam the face, and delay that by over 100 K.", "rev-vdW-DF2": 323.0, "r²SCAN+rVV10": 323.0, "optB88-vdW": 323.0}, {"member": "Rh(hfac)(CO)2", "note": "Perhaps lower in rev-vdW-DF2, r²SCAN+rVV10, optB88-vdW and RPBE. The precursor's carbon has no sink in the model's main runs, so any that stays shuts the face, and limits the growth by assumption. A lack of deposition by the precursor alone, or a window's upper end, is therefore no sign that it's stable. In the other limit, if its carbon can also become graphite with no barrier, which may be too easy, the precursor alone still stops up to 650 °C in rev-vdW-DF2. Other residues, or fragments that don't reach bare C, can still shut the face, so that is no sign of stability either.", "rev-vdW-DF2": 323.0, "r²SCAN+rVV10": 323.0, "optB88-vdW": 323.0, "RPBE": 323.0}, {"member": "RhCp(CO)2", "note": "Perhaps lower in rev-vdW-DF2 and RPBE. As the precursor lands, a ligand already lets go of much of its hold on the metal, so its binding includes that, and its first barriers aren't those of the whole molecule. Whether a search finds such a form is partly chance, and can make similar precursors' binding differ by over 2 eV. The precursor's carbon has no sink in the model's main runs, so any that stays shuts the face, and limits the growth by assumption. A lack of deposition by the precursor alone, or a window's upper end, is therefore no sign that it's stable. In the other limit, if its carbon can also become graphite with no barrier, which may be too easy, the precursor alone first goes on depositing at 250 °C in rev-vdW-DF2. Only bare C atoms and chains become graphite, so any other fragments can jam the face, and delay that by over 100 K. Near or below the simulated amounts of C*, DFT's layers rebuild the face or react, so their saturation is unsure, and a real face may go on reacting.", "rev-vdW-DF2": 323.0, "r²SCAN+rVV10": 348.0, "optB88-vdW": 348.0, "RPBE": 323.0}, {"member": "[RhCl(CO)2]2", "note": "None up to 923 K in rev-vdW-DF2, r²SCAN+rVV10, optB88-vdW and RPBE. The precursor's carbon has no sink in the model's main runs, so any that stays shuts the face, and limits the growth by assumption. A lack of deposition by the precursor alone, or a window's upper end, is therefore no sign that it's stable. In the other limit, if its carbon can also become graphite with no barrier, which may be too easy, the precursor alone first goes on depositing at 200 °C in rev-vdW-DF2. Only bare C atoms and chains become graphite, so any other fragments can jam the face, and delay that by over 100 K. RhCl3 (which is assumed to be as volatile as RhI3) leaves as fast as its vapour pressure in the model allows at 475 to 575 °C in rev-vdW-DF2; 550 to 650 °C in r²SCAN+rVV10; 525 to 650 °C in optB88-vdW. That rate is an upper bound, and the pressure can be several powers of ten off, so any etching, onset or end of growth there is unsure."}], "agreement": {"margin": 25.0, "all methods but RPBE": {"on_each_member's_sign": {"agree": 14, "disagree": 0}, "on_each_pair's_order": {"agree": 0, "disagree": 0, "too_close_to_tell": 91}}, "all methods": {"on_each_member's_sign": {"agree": 14, "disagree": 0}, "on_each_pair's_order": {"agree": 0, "disagree": 0, "too_close_to_tell": 91}}, "r²SCAN+rVV10 against rev-vdW-DF2": {"on_each_member's_sign": {"agree": 14, "disagree": 0}, "on_each_pair's_order": {"agree": 0, "disagree": 0, "too_close_to_tell": 91}, "mean_difference": 1.79, "mean_absolute_difference_as_percent_of_the_mean_size": 0.6, "mean_absolute_difference_in_changes_between_members_as_percent_of_their_mean_size": null}, "optB88-vdW against rev-vdW-DF2": {"on_each_member's_sign": {"agree": 14, "disagree": 0}, "on_each_pair's_order": {"agree": 0, "disagree": 0, "too_close_to_tell": 91}, "mean_difference": 1.79, "mean_absolute_difference_as_percent_of_the_mean_size": 0.6, "mean_absolute_difference_in_changes_between_members_as_percent_of_their_mean_size": null}, "RPBE against rev-vdW-DF2": {"on_each_member's_sign": {"agree": 8, "disagree": 0}, "on_each_pair's_order": {"agree": 0, "disagree": 0, "too_close_to_tell": 28}, "mean_difference": 75.0, "mean_absolute_difference_as_percent_of_the_mean_size": 23.2, "mean_absolute_difference_in_changes_between_members_as_percent_of_their_mean_size": null}}}, {"quantity": "the lowest temperature at which the precursor by itself goes on depositing if its carbon can also become graphite with no barrier, in K", "methods_and_checks": ["Our own mean-field simulations of thermal ALD on one face of the film, every 25 °C from 50 to 650 °C, with rate constants from plane-wave DFT: rev-vdW-DF2's structures and vibrations, and each functional's single points. Doses are 10 Pa of the precursor for 2 s and 100 Pa of each co-reactant for 10 s. optB88-vdW is close kin to rev-vdW-DF2, and RPBE has no dispersion, which can give a molecule a false barrier to landing. The model has only the film's own surface and buries free carbon only where a quantity says so, so it can miss the decomposition that ends a real window. It assumes that by-products never return, so that an uphill cycle can run, that a dose of Si or B limits itself, and that just one layer of a compound film can react in a cycle, and mixes freely. It also assumes that H and a co-reactant's own species don't crowd the precursor's, though in DFT's layers they do. Many windows rest on that, so a note gives rev-vdW-DF2's value with shared crowding where it differs. Each cycle has its own list of steps, whose choice can change a carbon-bearing precursor's growth hundreds of times, and decide whether there is any. A full layer can jam, since a step's products need their whole size in it, which can give a false lack of growth. Growth can be very sensitive to those sizes: making one residue 7% smaller cut one cycle's a hundredfold, and giving fragments that differ only in H their own sizes, in place of one, moved some onsets by over 200 K, in several functionals alike. Growth counts as the film's where it's near its composition, the precursor doesn't go on depositing with its residues, and no one foreign solid stays favoured, with over one atom a nm² of its foreign elements on the face, through all the doses (in unlimited growth, the precursor's) of the last cycle, or of most of the last ones where they swing. One usually is after some dose, so a real film may be impure. Growth doesn't count as self-limited where a longer dose of the precursor, or of a co-reactant with Al or Zn, was found to raise the deposit steeply, to several layers. All four functionals put every checked deposition from a halide, a carbonyl or RuO4 too far uphill, by about half of its enthalpy's mean size, so a lack of growth, or etching, may be false even where they agree. This model missed our pass mark against published processes (70% of each outcome right, and temperatures within 50 K, better than guessing their median and 75% in order). So did an earlier version, whose cases guided its changes. It ran at its own doses, on flat faces, and is fitted to no case, but wasn't built blind to any. Growth counted, self-limited or not, at any temperature that the paper tried, unless one foreign solid stayed favoured. The figures are rev-vdW-DF2's. Its new cases are too few for a pass. Of 6 processes that grew the metal, it grew it in 3, but all of those are just old cases with one more dose. In 6 that grew an oxide or a nitride, it grew no metal, but nothing else either. For 7 precursors, its temperatures of decomposition were a mean 219 K from the published ones (42% of the absolute temperature; +162 K with its sign), or 120 K (23%; +40 K) if their carbon can become graphite, against 85 K for guessing their median. Many of the published ones are only upper bounds, and one is disputed. On the old cases, which are no test of the changes, it grew the metal in 19 of the 24 that did (RPBE in 4, and rev-vdW-DF2 in 2 if every adsorbate crowds every other), and wrongly in 3 of the 11 that didn't. It was off by 78 K (16%; +58 K) in 18 lowest reported temperatures of growth, against 47 K for guessing, and by 267 K (50%; +255 K) in 8 of decomposition, or 126 K (24%; +37 K) with graphite, against 86 K. Temperatures outside 50 to 650 °C count as those ends, and without graphite 9 of the 15 precursors didn't decompose below 650 °C. Most of the processes that grew the metal burn the ligands of Ru, Rh or Ir, and none confirms the model's growth from a chloride, or of a silicide or an aluminide. The model also missed our pass mark on published processes for Co, Cu, Ni, Pt, W and four nitrides, with no silicide or aluminide among them. They were listed beforehand, but the model was then changed after runs on closely related cycles, and a few weren't calculated. In rev-vdW-DF2 it grew the metal in 13 of 15 that did (7 if every adsorbate crowds every other, and 4 in RPBE), though two of those were only a Cu precursor's own decomposition. The count stayed at 13 until more of nitrogen's steps were added, which made it 14, but that came after these results had been seen, so the gain is no test. It grew the metal in just 2 of 12 more that had been set aside as poorer tests. It grew a conducting nitride in 2 of 10 that did, and only from 450 °C. Of 28 that gave an oxide, another nitride or nothing, it wrongly grew the conductor in 11 (4 with that crowding), and nothing in 14. With O₂ or O₃ as the only co-reactant, all 12 processes of Co, Cu, Ni and W really gave oxides, but it gave the metal in 7. It was off by a mean 122 K (23% of the absolute temperature; +89 K with its sign) in 11 lowest reported temperatures of growth, most of all on the nitrides, against 79 K for guessing their median. In 11 temperatures of decomposition, many only bounds and none on Cu or Ni, it was off by 264 K (51%; +264 K), or 135 K (26%; +84 K) with graphite, against 66 K. Those figures count as 650 °C the 2 that didn't grow below that, and the 7 that didn't decompose (1 with graphite)."], "members": [{"member": "Rh(C2H4)2(acac)", "note": "No temperature can be given in RPBE. The precursor's carbon has no sink in the model's main runs, so any that stays shuts the face, and limits the growth by assumption. A lack of deposition by the precursor alone, or a window's upper end, is therefore no sign that it's stable. In the other limit, if its carbon can also become graphite with no barrier, which may be too easy, the precursor alone first goes on depositing at 175 °C in rev-vdW-DF2. Only bare C atoms and chains become graphite, so any other fragments can jam the face, and delay that by over 100 K.", "rev-vdW-DF2": 448.0, "r²SCAN+rVV10": 473.0, "optB88-vdW": 423.0}, {"member": "Rh(C2H4)2Cp", "note": "With shared crowding, 473 K. As the precursor lands, a ligand already lets go of much of its hold on the metal, so its binding includes that, and its first barriers aren't those of the whole molecule. Whether a search finds such a form is partly chance, and can make similar precursors' binding differ by over 2 eV. The precursor's carbon has no sink in the model's main runs, so any that stays shuts the face, and limits the growth by assumption. A lack of deposition by the precursor alone, or a window's upper end, is therefore no sign that it's stable. In the other limit, if its carbon can also become graphite with no barrier, which may be too easy, the precursor alone first goes on depositing at 225 °C in rev-vdW-DF2. Only bare C atoms and chains become graphite, so any other fragments can jam the face, and delay that by over 100 K. Near or below the simulated amounts of C*, DFT's layers rebuild the face or react, so their saturation is unsure, and a real face may go on reacting.", "rev-vdW-DF2": 498.0, "r²SCAN+rVV10": 523.0, "optB88-vdW": 448.0, "RPBE": 473.0}, {"member": "Rh(CH2CHCH2)(CO)2", "note": "With shared crowding, 498 K. The precursor's carbon has no sink in the model's main runs, so any that stays shuts the face, and limits the growth by assumption. A lack of deposition by the precursor alone, or a window's upper end, is therefore no sign that it's stable. In the other limit, if its carbon can also become graphite with no barrier, which may be too easy, the precursor alone first goes on depositing at 175 °C in rev-vdW-DF2. Only bare C atoms and chains become graphite, so any other fragments can jam the face, and delay that by over 100 K. Near or below the simulated amounts of C*, DFT's layers rebuild the face or react, so their saturation is unsure, and a real face may go on reacting.", "rev-vdW-DF2": 448.0, "r²SCAN+rVV10": 448.0, "optB88-vdW": 448.0, "RPBE": 473.0}, {"member": "Rh(CH2CHCH2)3", "note": "With shared crowding, 498 K. As the precursor lands, a ligand already lets go of much of its hold on the metal, so its binding includes that, and its first barriers aren't those of the whole molecule. Whether a search finds such a form is partly chance, and can make similar precursors' binding differ by over 2 eV. The precursor's carbon has no sink in the model's main runs, so any that stays shuts the face, and limits the growth by assumption. A lack of deposition by the precursor alone, or a window's upper end, is therefore no sign that it's stable. In the other limit, if its carbon can also become graphite with no barrier, which may be too easy, the precursor alone first goes on depositing at 200 °C in rev-vdW-DF2. Only bare C atoms and chains become graphite, so any other fragments can jam the face, and delay that by over 100 K. Near or below the simulated amounts of C*, DFT's layers rebuild the face or react, so their saturation is unsure, and a real face may go on reacting.", "rev-vdW-DF2": 473.0, "r²SCAN+rVV10": 473.0, "optB88-vdW": 473.0, "RPBE": 473.0}, {"member": "Rh(CH2CHCHCH2)Cp", "note": "As the precursor lands, a ligand already lets go of much of its hold on the metal, so its binding includes that, and its first barriers aren't those of the whole molecule. Whether a search finds such a form is partly chance, and can make similar precursors' binding differ by over 2 eV. The precursor's carbon has no sink in the model's main runs, so any that stays shuts the face, and limits the growth by assumption. A lack of deposition by the precursor alone, or a window's upper end, is therefore no sign that it's stable. In the other limit, if its carbon can also become graphite with no barrier, which may be too easy, the precursor alone first goes on depositing at 275 °C in rev-vdW-DF2. Only bare C atoms and chains become graphite, so any other fragments can jam the face, and delay that by over 100 K. Near or below the simulated amounts of C*, DFT's layers rebuild the face or react, so their saturation is unsure, and a real face may go on reacting.", "rev-vdW-DF2": 548.0, "r²SCAN+rVV10": 623.0, "optB88-vdW": 473.0, "RPBE": 473.0}, {"member": "Rh(EtCp)(chd)", "note": "No temperature can be given in RPBE. With shared crowding, 573 K. The precursor's carbon has no sink in the model's main runs, so any that stays shuts the face, and limits the growth by assumption. A lack of deposition by the precursor alone, or a window's upper end, is therefore no sign that it's stable. In the other limit, if its carbon can also become graphite with no barrier, which may be too easy, the precursor alone first goes on depositing at 275 °C in rev-vdW-DF2. Only bare C atoms and chains become graphite, so any other fragments can jam the face, and delay that by over 100 K.", "rev-vdW-DF2": 548.0, "r²SCAN+rVV10": 598.0, "optB88-vdW": 548.0}, {"member": "Rh(EtCp)(cod)", "note": "No temperature can be given in RPBE. With shared crowding, 573 K. The precursor's carbon has no sink in the model's main runs, so any that stays shuts the face, and limits the growth by assumption. A lack of deposition by the precursor alone, or a window's upper end, is therefore no sign that it's stable. In the other limit, if its carbon can also become graphite with no barrier, which may be too easy, the precursor alone first goes on depositing at 275 °C in rev-vdW-DF2. Only bare C atoms and chains become graphite, so any other fragments can jam the face, and delay that by over 100 K.", "rev-vdW-DF2": 548.0, "r²SCAN+rVV10": 598.0, "optB88-vdW": 548.0}, {"member": "Rh(MeCp)(chd)", "note": "No temperature can be given in RPBE. The precursor's carbon has no sink in the model's main runs, so any that stays shuts the face, and limits the growth by assumption. A lack of deposition by the precursor alone, or a window's upper end, is therefore no sign that it's stable. In the other limit, if its carbon can also become graphite with no barrier, which may be too easy, the precursor alone first goes on depositing at 275 °C in rev-vdW-DF2. Only bare C atoms and chains become graphite, so any other fragments can jam the face, and delay that by over 100 K.", "rev-vdW-DF2": 548.0, "r²SCAN+rVV10": 573.0, "optB88-vdW": 548.0}, {"member": "Rh(acac)(CO)2", "note": "The precursor's carbon has no sink in the model's main runs, so any that stays shuts the face, and limits the growth by assumption. A lack of deposition by the precursor alone, or a window's upper end, is therefore no sign that it's stable. In the other limit, if its carbon can also become graphite with no barrier, which may be too easy, the precursor alone first goes on depositing at 125 °C in rev-vdW-DF2. Only bare C atoms and chains become graphite, so any other fragments can jam the face, and delay that by over 100 K. Near or below the simulated amounts of C*, DFT's layers rebuild the face or react, so their saturation is unsure, and a real face may go on reacting.", "rev-vdW-DF2": 398.0, "r²SCAN+rVV10": 448.0, "optB88-vdW": 448.0, "RPBE": 398.0}, {"member": "Rh(acac)(cod)", "note": "No temperature can be given in RPBE. The precursor's carbon has no sink in the model's main runs, so any that stays shuts the face, and limits the growth by assumption. A lack of deposition by the precursor alone, or a window's upper end, is therefore no sign that it's stable. In the other limit, if its carbon can also become graphite with no barrier, which may be too easy, the precursor alone first goes on depositing at 275 °C in rev-vdW-DF2. Only bare C atoms and chains become graphite, so any other fragments can jam the face, and delay that by over 100 K.", "rev-vdW-DF2": 548.0, "r²SCAN+rVV10": 598.0, "optB88-vdW": 548.0}, {"member": "Rh(acac)3", "note": "No temperature can be given in RPBE. The precursor's carbon has no sink in the model's main runs, so any that stays shuts the face, and limits the growth by assumption. A lack of deposition by the precursor alone, or a window's upper end, is therefore no sign that it's stable. In the other limit, if its carbon can also become graphite with no barrier, which may be too easy, the precursor alone first goes on depositing at 225 °C in rev-vdW-DF2. Only bare C atoms and chains become graphite, so any other fragments can jam the face, and delay that by over 100 K.", "rev-vdW-DF2": 498.0, "r²SCAN+rVV10": 523.0, "optB88-vdW": 473.0}, {"member": "Rh(cod)Cp", "note": "No temperature can be given in RPBE. The precursor's carbon has no sink in the model's main runs, so any that stays shuts the face, and limits the growth by assumption. A lack of deposition by the precursor alone, or a window's upper end, is therefore no sign that it's stable. In the other limit, if its carbon can also become graphite with no barrier, which may be too easy, the precursor alone first goes on depositing at 275 °C in rev-vdW-DF2. Only bare C atoms and chains become graphite, so any other fragments can jam the face, and delay that by over 100 K.", "rev-vdW-DF2": 548.0, "r²SCAN+rVV10": 598.0, "optB88-vdW": 573.0}, {"member": "Rh(hfac)(CO)2", "note": "No temperature can be given in rev-vdW-DF2, r²SCAN+rVV10, optB88-vdW and RPBE. The precursor's carbon has no sink in the model's main runs, so any that stays shuts the face, and limits the growth by assumption. A lack of deposition by the precursor alone, or a window's upper end, is therefore no sign that it's stable. In the other limit, if its carbon can also become graphite with no barrier, which may be too easy, the precursor alone still stops up to 650 °C in rev-vdW-DF2. Other residues, or fragments that don't reach bare C, can still shut the face, so that is no sign of stability either."}, {"member": "RhCp(CO)2", "note": "As the precursor lands, a ligand already lets go of much of its hold on the metal, so its binding includes that, and its first barriers aren't those of the whole molecule. Whether a search finds such a form is partly chance, and can make similar precursors' binding differ by over 2 eV. The precursor's carbon has no sink in the model's main runs, so any that stays shuts the face, and limits the growth by assumption. A lack of deposition by the precursor alone, or a window's upper end, is therefore no sign that it's stable. In the other limit, if its carbon can also become graphite with no barrier, which may be too easy, the precursor alone first goes on depositing at 250 °C in rev-vdW-DF2. Only bare C atoms and chains become graphite, so any other fragments can jam the face, and delay that by over 100 K. Near or below the simulated amounts of C*, DFT's layers rebuild the face or react, so their saturation is unsure, and a real face may go on reacting.", "rev-vdW-DF2": 523.0, "r²SCAN+rVV10": 548.0, "optB88-vdW": 498.0, "RPBE": 498.0}, {"member": "[RhCl(CO)2]2", "note": "The precursor's carbon has no sink in the model's main runs, so any that stays shuts the face, and limits the growth by assumption. A lack of deposition by the precursor alone, or a window's upper end, is therefore no sign that it's stable. In the other limit, if its carbon can also become graphite with no barrier, which may be too easy, the precursor alone first goes on depositing at 200 °C in rev-vdW-DF2. Only bare C atoms and chains become graphite, so any other fragments can jam the face, and delay that by over 100 K. RhCl3 (which is assumed to be as volatile as RhI3) leaves as fast as its vapour pressure in the model allows at 475 to 575 °C in rev-vdW-DF2; 550 to 650 °C in r²SCAN+rVV10; 525 to 650 °C in optB88-vdW. That rate is an upper bound, and the pressure can be several powers of ten off, so any etching, onset or end of growth there is unsure.", "rev-vdW-DF2": 473.0, "r²SCAN+rVV10": 548.0, "optB88-vdW": 473.0, "RPBE": 448.0}], "agreement": {"margin": 25.0, "all methods but RPBE": {"on_each_member's_sign": {"agree": 14, "disagree": 0}, "on_each_pair's_order": {"agree": 39, "disagree": 1, "too_close_to_tell": 51}}, "all methods": {"on_each_member's_sign": {"agree": 14, "disagree": 0}, "on_each_pair's_order": {"agree": 38, "disagree": 1, "too_close_to_tell": 52}}, "r²SCAN+rVV10 against rev-vdW-DF2": {"on_each_member's_sign": {"agree": 14, "disagree": 0}, "on_each_pair's_order": {"agree": 52, "disagree": 0, "too_close_to_tell": 39}, "mean_difference": 37.5, "mean_absolute_difference_as_percent_of_the_mean_size": 7.4, "mean_absolute_difference_in_changes_between_members_as_percent_of_their_mean_size": 48.3}, "optB88-vdW against rev-vdW-DF2": {"on_each_member's_sign": {"agree": 14, "disagree": 0}, "on_each_pair's_order": {"agree": 40, "disagree": 0, "too_close_to_tell": 51}, "mean_difference": -8.93, "mean_absolute_difference_as_percent_of_the_mean_size": 3.9, "mean_absolute_difference_in_changes_between_members_as_percent_of_their_mean_size": 59.2}, "RPBE against rev-vdW-DF2": {"on_each_member's_sign": {"agree": 7, "disagree": 0}, "on_each_pair's_order": {"agree": 7, "disagree": 0, "too_close_to_tell": 14}, "mean_difference": -17.9, "mean_absolute_difference_as_percent_of_the_mean_size": 5.2, "mean_absolute_difference_in_changes_between_members_as_percent_of_their_mean_size": 60.0}}}, {"quantity": "the width of the film's window of self-limited growth up to 400 °C, in K (25 for each temperature in it)", "methods_and_checks": ["Our own mean-field simulations of thermal ALD on one face of the film, every 25 °C from 50 to 650 °C, with rate constants from plane-wave DFT: rev-vdW-DF2's structures and vibrations, and each functional's single points. Doses are 10 Pa of the precursor for 2 s and 100 Pa of each co-reactant for 10 s. optB88-vdW is close kin to rev-vdW-DF2, and RPBE has no dispersion, which can give a molecule a false barrier to landing. The model has only the film's own surface and buries free carbon only where a quantity says so, so it can miss the decomposition that ends a real window. It assumes that by-products never return, so that an uphill cycle can run, that a dose of Si or B limits itself, and that just one layer of a compound film can react in a cycle, and mixes freely. It also assumes that H and a co-reactant's own species don't crowd the precursor's, though in DFT's layers they do. Many windows rest on that, so a note gives rev-vdW-DF2's value with shared crowding where it differs. Each cycle has its own list of steps, whose choice can change a carbon-bearing precursor's growth hundreds of times, and decide whether there is any. A full layer can jam, since a step's products need their whole size in it, which can give a false lack of growth. Growth can be very sensitive to those sizes: making one residue 7% smaller cut one cycle's a hundredfold, and giving fragments that differ only in H their own sizes, in place of one, moved some onsets by over 200 K, in several functionals alike. Growth counts as the film's where it's near its composition, the precursor doesn't go on depositing with its residues, and no one foreign solid stays favoured, with over one atom a nm² of its foreign elements on the face, through all the doses (in unlimited growth, the precursor's) of the last cycle, or of most of the last ones where they swing. One usually is after some dose, so a real film may be impure. Growth doesn't count as self-limited where a longer dose of the precursor, or of a co-reactant with Al or Zn, was found to raise the deposit steeply, to several layers. All four functionals put every checked deposition from a halide, a carbonyl or RuO4 too far uphill, by about half of its enthalpy's mean size, so a lack of growth, or etching, may be false even where they agree. This model missed our pass mark against published processes (70% of each outcome right, and temperatures within 50 K, better than guessing their median and 75% in order). So did an earlier version, whose cases guided its changes. It ran at its own doses, on flat faces, and is fitted to no case, but wasn't built blind to any. Growth counted, self-limited or not, at any temperature that the paper tried, unless one foreign solid stayed favoured. The figures are rev-vdW-DF2's. Its new cases are too few for a pass. Of 6 processes that grew the metal, it grew it in 3, but all of those are just old cases with one more dose. In 6 that grew an oxide or a nitride, it grew no metal, but nothing else either. For 7 precursors, its temperatures of decomposition were a mean 219 K from the published ones (42% of the absolute temperature; +162 K with its sign), or 120 K (23%; +40 K) if their carbon can become graphite, against 85 K for guessing their median. Many of the published ones are only upper bounds, and one is disputed. On the old cases, which are no test of the changes, it grew the metal in 19 of the 24 that did (RPBE in 4, and rev-vdW-DF2 in 2 if every adsorbate crowds every other), and wrongly in 3 of the 11 that didn't. It was off by 78 K (16%; +58 K) in 18 lowest reported temperatures of growth, against 47 K for guessing, and by 267 K (50%; +255 K) in 8 of decomposition, or 126 K (24%; +37 K) with graphite, against 86 K. Temperatures outside 50 to 650 °C count as those ends, and without graphite 9 of the 15 precursors didn't decompose below 650 °C. Most of the processes that grew the metal burn the ligands of Ru, Rh or Ir, and none confirms the model's growth from a chloride, or of a silicide or an aluminide. The model also missed our pass mark on published processes for Co, Cu, Ni, Pt, W and four nitrides, with no silicide or aluminide among them. They were listed beforehand, but the model was then changed after runs on closely related cycles, and a few weren't calculated. In rev-vdW-DF2 it grew the metal in 13 of 15 that did (7 if every adsorbate crowds every other, and 4 in RPBE), though two of those were only a Cu precursor's own decomposition. The count stayed at 13 until more of nitrogen's steps were added, which made it 14, but that came after these results had been seen, so the gain is no test. It grew the metal in just 2 of 12 more that had been set aside as poorer tests. It grew a conducting nitride in 2 of 10 that did, and only from 450 °C. Of 28 that gave an oxide, another nitride or nothing, it wrongly grew the conductor in 11 (4 with that crowding), and nothing in 14. With O₂ or O₃ as the only co-reactant, all 12 processes of Co, Cu, Ni and W really gave oxides, but it gave the metal in 7. It was off by a mean 122 K (23% of the absolute temperature; +89 K with its sign) in 11 lowest reported temperatures of growth, most of all on the nitrides, against 79 K for guessing their median. In 11 temperatures of decomposition, many only bounds and none on Cu or Ni, it was off by 264 K (51%; +264 K), or 135 K (26%; +84 K) with graphite, against 66 K. Those figures count as 650 °C the 2 that didn't grow below that, and the 7 that didn't decompose (1 with graphite)."], "members": [{"member": "Rh(C2H4)2(acac)", "note": "The precursor's carbon has no sink in the model's main runs, so any that stays shuts the face, and limits the growth by assumption. A lack of deposition by the precursor alone, or a window's upper end, is therefore no sign that it's stable. In the other limit, if its carbon can also become graphite with no barrier, which may be too easy, the precursor alone first goes on depositing at 175 °C in rev-vdW-DF2. Only bare C atoms and chains become graphite, so any other fragments can jam the face, and delay that by over 100 K.", "rev-vdW-DF2": 0.0, "r²SCAN+rVV10": 0.0, "optB88-vdW": 0.0, "RPBE": 0.0}, {"member": "Rh(C2H4)2Cp", "note": "As the precursor lands, a ligand already lets go of much of its hold on the metal, so its binding includes that, and its first barriers aren't those of the whole molecule. Whether a search finds such a form is partly chance, and can make similar precursors' binding differ by over 2 eV. The precursor's carbon has no sink in the model's main runs, so any that stays shuts the face, and limits the growth by assumption. A lack of deposition by the precursor alone, or a window's upper end, is therefore no sign that it's stable. In the other limit, if its carbon can also become graphite with no barrier, which may be too easy, the precursor alone first goes on depositing at 225 °C in rev-vdW-DF2. Only bare C atoms and chains become graphite, so any other fragments can jam the face, and delay that by over 100 K. Near or below the simulated amounts of C*, DFT's layers rebuild the face or react, so their saturation is unsure, and a real face may go on reacting.", "rev-vdW-DF2": 0.0, "r²SCAN+rVV10": 0.0, "optB88-vdW": 0.0, "RPBE": 0.0}, {"member": "Rh(CH2CHCH2)(CO)2", "note": "The precursor's carbon has no sink in the model's main runs, so any that stays shuts the face, and limits the growth by assumption. A lack of deposition by the precursor alone, or a window's upper end, is therefore no sign that it's stable. In the other limit, if its carbon can also become graphite with no barrier, which may be too easy, the precursor alone first goes on depositing at 175 °C in rev-vdW-DF2. Only bare C atoms and chains become graphite, so any other fragments can jam the face, and delay that by over 100 K. Near or below the simulated amounts of C*, DFT's layers rebuild the face or react, so their saturation is unsure, and a real face may go on reacting.", "rev-vdW-DF2": 0.0, "r²SCAN+rVV10": 0.0, "optB88-vdW": 0.0, "RPBE": 0.0}, {"member": "Rh(CH2CHCH2)3", "note": "As the precursor lands, a ligand already lets go of much of its hold on the metal, so its binding includes that, and its first barriers aren't those of the whole molecule. Whether a search finds such a form is partly chance, and can make similar precursors' binding differ by over 2 eV. The precursor's carbon has no sink in the model's main runs, so any that stays shuts the face, and limits the growth by assumption. A lack of deposition by the precursor alone, or a window's upper end, is therefore no sign that it's stable. In the other limit, if its carbon can also become graphite with no barrier, which may be too easy, the precursor alone first goes on depositing at 200 °C in rev-vdW-DF2. Only bare C atoms and chains become graphite, so any other fragments can jam the face, and delay that by over 100 K. Near or below the simulated amounts of C*, DFT's layers rebuild the face or react, so their saturation is unsure, and a real face may go on reacting.", "rev-vdW-DF2": 0.0, "r²SCAN+rVV10": 0.0, "optB88-vdW": 0.0, "RPBE": 0.0}, {"member": "Rh(CH2CHCHCH2)Cp", "note": "As the precursor lands, a ligand already lets go of much of its hold on the metal, so its binding includes that, and its first barriers aren't those of the whole molecule. Whether a search finds such a form is partly chance, and can make similar precursors' binding differ by over 2 eV. The precursor's carbon has no sink in the model's main runs, so any that stays shuts the face, and limits the growth by assumption. A lack of deposition by the precursor alone, or a window's upper end, is therefore no sign that it's stable. In the other limit, if its carbon can also become graphite with no barrier, which may be too easy, the precursor alone first goes on depositing at 275 °C in rev-vdW-DF2. Only bare C atoms and chains become graphite, so any other fragments can jam the face, and delay that by over 100 K. Near or below the simulated amounts of C*, DFT's layers rebuild the face or react, so their saturation is unsure, and a real face may go on reacting.", "rev-vdW-DF2": 0.0, "r²SCAN+rVV10": 0.0, "optB88-vdW": 0.0, "RPBE": 0.0}, {"member": "Rh(EtCp)(chd)", "note": "The precursor's carbon has no sink in the model's main runs, so any that stays shuts the face, and limits the growth by assumption. A lack of deposition by the precursor alone, or a window's upper end, is therefore no sign that it's stable. In the other limit, if its carbon can also become graphite with no barrier, which may be too easy, the precursor alone first goes on depositing at 275 °C in rev-vdW-DF2. Only bare C atoms and chains become graphite, so any other fragments can jam the face, and delay that by over 100 K.", "rev-vdW-DF2": 0.0, "r²SCAN+rVV10": 0.0, "optB88-vdW": 0.0, "RPBE": 0.0}, {"member": "Rh(EtCp)(cod)", "note": "The precursor's carbon has no sink in the model's main runs, so any that stays shuts the face, and limits the growth by assumption. A lack of deposition by the precursor alone, or a window's upper end, is therefore no sign that it's stable. In the other limit, if its carbon can also become graphite with no barrier, which may be too easy, the precursor alone first goes on depositing at 275 °C in rev-vdW-DF2. Only bare C atoms and chains become graphite, so any other fragments can jam the face, and delay that by over 100 K.", "rev-vdW-DF2": 0.0, "r²SCAN+rVV10": 0.0, "optB88-vdW": 0.0, "RPBE": 0.0}, {"member": "Rh(MeCp)(chd)", "note": "The precursor's carbon has no sink in the model's main runs, so any that stays shuts the face, and limits the growth by assumption. A lack of deposition by the precursor alone, or a window's upper end, is therefore no sign that it's stable. In the other limit, if its carbon can also become graphite with no barrier, which may be too easy, the precursor alone first goes on depositing at 275 °C in rev-vdW-DF2. Only bare C atoms and chains become graphite, so any other fragments can jam the face, and delay that by over 100 K.", "rev-vdW-DF2": 0.0, "r²SCAN+rVV10": 0.0, "optB88-vdW": 0.0, "RPBE": 0.0}, {"member": "Rh(acac)(CO)2", "note": "The precursor's carbon has no sink in the model's main runs, so any that stays shuts the face, and limits the growth by assumption. A lack of deposition by the precursor alone, or a window's upper end, is therefore no sign that it's stable. In the other limit, if its carbon can also become graphite with no barrier, which may be too easy, the precursor alone first goes on depositing at 125 °C in rev-vdW-DF2. Only bare C atoms and chains become graphite, so any other fragments can jam the face, and delay that by over 100 K. Near or below the simulated amounts of C*, DFT's layers rebuild the face or react, so their saturation is unsure, and a real face may go on reacting.", "rev-vdW-DF2": 0.0, "r²SCAN+rVV10": 0.0, "optB88-vdW": 0.0, "RPBE": 0.0}, {"member": "Rh(acac)(cod)", "note": "The precursor's carbon has no sink in the model's main runs, so any that stays shuts the face, and limits the growth by assumption. A lack of deposition by the precursor alone, or a window's upper end, is therefore no sign that it's stable. In the other limit, if its carbon can also become graphite with no barrier, which may be too easy, the precursor alone first goes on depositing at 275 °C in rev-vdW-DF2. Only bare C atoms and chains become graphite, so any other fragments can jam the face, and delay that by over 100 K.", "rev-vdW-DF2": 0.0, "r²SCAN+rVV10": 0.0, "optB88-vdW": 0.0, "RPBE": 0.0}, {"member": "Rh(acac)3", "note": "The precursor's carbon has no sink in the model's main runs, so any that stays shuts the face, and limits the growth by assumption. A lack of deposition by the precursor alone, or a window's upper end, is therefore no sign that it's stable. In the other limit, if its carbon can also become graphite with no barrier, which may be too easy, the precursor alone first goes on depositing at 225 °C in rev-vdW-DF2. Only bare C atoms and chains become graphite, so any other fragments can jam the face, and delay that by over 100 K.", "rev-vdW-DF2": 0.0, "r²SCAN+rVV10": 0.0, "optB88-vdW": 0.0, "RPBE": 0.0}, {"member": "Rh(cod)Cp", "note": "The precursor's carbon has no sink in the model's main runs, so any that stays shuts the face, and limits the growth by assumption. A lack of deposition by the precursor alone, or a window's upper end, is therefore no sign that it's stable. In the other limit, if its carbon can also become graphite with no barrier, which may be too easy, the precursor alone first goes on depositing at 275 °C in rev-vdW-DF2. Only bare C atoms and chains become graphite, so any other fragments can jam the face, and delay that by over 100 K.", "rev-vdW-DF2": 0.0, "r²SCAN+rVV10": 0.0, "optB88-vdW": 0.0, "RPBE": 0.0}, {"member": "Rh(hfac)(CO)2", "note": "The precursor's carbon has no sink in the model's main runs, so any that stays shuts the face, and limits the growth by assumption. A lack of deposition by the precursor alone, or a window's upper end, is therefore no sign that it's stable. In the other limit, if its carbon can also become graphite with no barrier, which may be too easy, the precursor alone still stops up to 650 °C in rev-vdW-DF2. Other residues, or fragments that don't reach bare C, can still shut the face, so that is no sign of stability either.", "rev-vdW-DF2": 0.0, "r²SCAN+rVV10": 0.0, "optB88-vdW": 0.0, "RPBE": 0.0}, {"member": "RhCp(CO)2", "note": "As the precursor lands, a ligand already lets go of much of its hold on the metal, so its binding includes that, and its first barriers aren't those of the whole molecule. Whether a search finds such a form is partly chance, and can make similar precursors' binding differ by over 2 eV. The precursor's carbon has no sink in the model's main runs, so any that stays shuts the face, and limits the growth by assumption. A lack of deposition by the precursor alone, or a window's upper end, is therefore no sign that it's stable. In the other limit, if its carbon can also become graphite with no barrier, which may be too easy, the precursor alone first goes on depositing at 250 °C in rev-vdW-DF2. Only bare C atoms and chains become graphite, so any other fragments can jam the face, and delay that by over 100 K. Near or below the simulated amounts of C*, DFT's layers rebuild the face or react, so their saturation is unsure, and a real face may go on reacting.", "rev-vdW-DF2": 0.0, "r²SCAN+rVV10": 0.0, "optB88-vdW": 0.0, "RPBE": 0.0}, {"member": "[RhCl(CO)2]2", "note": "The precursor's carbon has no sink in the model's main runs, so any that stays shuts the face, and limits the growth by assumption. A lack of deposition by the precursor alone, or a window's upper end, is therefore no sign that it's stable. In the other limit, if its carbon can also become graphite with no barrier, which may be too easy, the precursor alone first goes on depositing at 200 °C in rev-vdW-DF2. Only bare C atoms and chains become graphite, so any other fragments can jam the face, and delay that by over 100 K. RhCl3 (which is assumed to be as volatile as RhI3) leaves as fast as its vapour pressure in the model allows at 475 to 575 °C in rev-vdW-DF2; 550 to 650 °C in r²SCAN+rVV10; 525 to 650 °C in optB88-vdW. That rate is an upper bound, and the pressure can be several powers of ten off, so any etching, onset or end of growth there is unsure.", "rev-vdW-DF2": 0.0, "r²SCAN+rVV10": 0.0, "optB88-vdW": 0.0, "RPBE": 0.0}, {"member": "[RhCl(PF3)2]2", "note": "With shared crowding, 0 K.", "rev-vdW-DF2": 250.0, "r²SCAN+rVV10": 200.0, "optB88-vdW": 225.0, "RPBE": 0.0}], "agreement": {"margin": 25.0, "all methods but RPBE": {"on_each_member's_sign": {"agree": 1, "disagree": 0, "too_close_to_tell": 15}, "on_each_pair's_order": {"agree": 15, "disagree": 0, "too_close_to_tell": 105}}, "all methods": {"on_each_member's_sign": {"agree": 0, "disagree": 0, "too_close_to_tell": 16}, "on_each_pair's_order": {"agree": 0, "disagree": 0, "too_close_to_tell": 120}}, "r²SCAN+rVV10 against rev-vdW-DF2": {"on_each_member's_sign": {"agree": 1, "disagree": 0, "too_close_to_tell": 15}, "on_each_pair's_order": {"agree": 15, "disagree": 0, "too_close_to_tell": 105}, "mean_difference": -3.12, "mean_absolute_difference_as_percent_of_the_mean_size": null, "mean_absolute_difference_in_changes_between_members_as_percent_of_their_mean_size": 20.0}, "optB88-vdW against rev-vdW-DF2": {"on_each_member's_sign": {"agree": 1, "disagree": 0, "too_close_to_tell": 15}, "on_each_pair's_order": {"agree": 15, "disagree": 0, "too_close_to_tell": 105}, "mean_difference": -1.56, "mean_absolute_difference_as_percent_of_the_mean_size": null, "mean_absolute_difference_in_changes_between_members_as_percent_of_their_mean_size": 10.0}, "RPBE against rev-vdW-DF2": {"on_each_member's_sign": {"agree": 0, "disagree": 0, "too_close_to_tell": 16}, "on_each_pair's_order": {"agree": 0, "disagree": 0, "too_close_to_tell": 120}, "mean_difference": -15.6, "mean_absolute_difference_as_percent_of_the_mean_size": null, "mean_absolute_difference_in_changes_between_members_as_percent_of_their_mean_size": 100.0}}}]}